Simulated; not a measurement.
{"material": "P2₁/m HfS₃(001) on Pnma SrV₂O₆(101)", "family": "junctions of semiconductors and insulators", "design": {"substrate": "SrV2O6", "film": "HfS3", "fit": 1}, "method": "One abrupt interface between two stoichiometric slabs in vacuum, at 0 K, with the film strained to the substrate. Indices are on the axes of each space group's standard setting. Each crystal was relaxed beforehand in r²SCAN+rVV10 in VASP. The learned potential PET-MAD ranked its faces and endings, and with D3 chose the arrangement, and but for magnetic metals and some other magnets set the film's thinning and inner displacements and each slab's far face, which DFT holds as they are. r²SCAN+rVV10 in our DFT code (PAW, 480 eV, dipole correction) relaxed up to 6 Å on each side of the interface, and the same atoms of each slab alone, for up to three pairs of endings. The values are those of the pair with the highest work of separation less the cost of its two cuts, which is the potential's less what the bare slabs gain in DFT. Band edges are those of the unstrained bulk crystals in HSE06, plus any spin–orbit shift from r²SCAN in VASP, lined up by the atoms' potentials in each slab's middle, and followed to the interface along any field there.", "check_against_measurements": {"summary": "The valence offsets were compared with published measurements on 103 pairs, whatever face was measured, and the conduction offsets on 40, many of them derived from measured gaps. They were 0.91 and 0.93 eV off (root mean square). Half of the valence offsets were within 0.38 eV, but 19 missed by over 1 eV, and the worst by 3.9 eV. Sorted afterwards, those with a face that is said to be made neutral by a partly filled plane, or with a warning of a field, did no better than predicting no change, and those with a gap of over 6 eV were about 1.2 eV off. The work and the dipole are unchecked. About a fifth of the library was added after this comparison: most of its magnets, ordered alloys and semimetals, every crystal of over 24 atoms, and those with Pr, Nd or a noble gas.", "properties": {"valence offset": {"bar": "missed, with a mean error in a change of 0.92 eV, against a bar of 0.35 and 1.76 for predicting no change", "least_change_taken_as_resolved": "0.95 eV"}, "conduction offset": {"bar": "missed, with a mean error in a change of 0.70 eV, against a bar of 0.35 and 1.42 for predicting no change", "least_change_taken_as_resolved": "0.95 eV"}}}, "warnings": ["Only those faces of SrV₂O₆ that have small cells were tried, so it may have one of lower energy.", "Nothing tests how far the two crystals would react in time, or whether this interface could be grown. Other faces, endings or oxygen contents can give very different values."], "caution": "Some of these results are doubtful; see the notes after them.", "substrate": {"formula": "SrV2O6", "space_group": "Pnma", "lattice_lengths_A": [9.663, 3.646, 12.536], "face": "(101)", "cells_in_the_ending": 1, "outer_planes_before_relaxing": "SrO, O at 0.7 Å, O at 1.0 Å, V at 1.4 Å (the cut goes through a plane of Sr₂O₂, and leaves it partly filled, with SrO)", "on_the_relaxed_bare_face": "each element's outermost atom lies at a depth of 0.0 Å for O, 0.7 Å for Sr and 1.1 Å for V", "hse06_gap_eV": 4.21, "r2scan_rvv10_gap_without_spin_orbit_coupling_eV": 2.97, "spin_orbit_coupling_included": true, "bare_ionisation_energy_eV": 7.74, "bare_electron_affinity_eV": 3.53}, "film": {"formula": "HfS3", "space_group": "P2_1/m", "lattice_lengths_A": [5.096, 3.591, 8.996], "face": "(001)", "cells_in_the_ending": 1, "outer_planes_before_relaxing": "S₂, Hf at 1.6 Å, S at 2.5 Å", "on_the_relaxed_bare_face": "each element's outermost atom lies at a depth of 0.0 Å for S and 1.5 Å for Hf", "note": "The lattice lengths are the unstrained crystal's, and the bare levels the strained film's.", "hse06_gap_eV": 1.94, "r2scan_rvv10_gap_without_spin_orbit_coupling_eV": 1.41, "spin_orbit_coupling_included": true, "bare_ionisation_energy_eV": 6.61, "bare_electron_affinity_eV": 4.67}, "fit": "3 cells of HfS₃(001) on 1 of SrV₂O₆(101), with [010] along [010], in 57.7 Å² and 180 atoms; the film is strained by +3.5% and +1.5% in the plane and −1.1% along its normal", "values": {"valence_offset_eV": 0.86, "conduction_offset_eV": -1.41, "work_of_separation_J_per_m2": 0.4, "shortest_distance_across_A": 2.97, "interface_dipole_eV": -0.27, "alignment": "straddling (type I), with the lower conduction edge in HfS₃ and the higher valence edge in HfS₃"}, "standard_errors": {}, "definitions": {"valence_offset_eV": "The film's valence edge less the substrate's.", "conduction_offset_eV": "The film's conduction edge less the substrate's.", "work_of_separation_J_per_m2": "The energy to part the interface into two relaxed slabs, with the film still strained.", "shortest_distance_across_A": "The shortest distance between an atom of the substrate and one of the film.", "interface_dipole_eV": "How far joining raises the film's levels against the substrate's, from where a common vacuum level puts them."}, "search": ["the learned potential PET-MAD, with D3's dispersion, relaxed 32 placings, and has a work of separation of 0.48 J/m² for this one", "SrV₂O₆ ends, before relaxing and in one cell of its face, in SrO, O at 0.7 Å, O at 1.0 Å, V at 1.4 Å (the cut goes through a plane of Sr₂O₂, and leaves it partly filled, with SrO)", "HfS₃ ends, before relaxing and in one cell of its face, in S₂, Hf at 1.6 Å, S at 2.5 Å"], "other_endings": [], "bonding": "shortest distance across 2.97 Å (S–O, the film's atom first); contacts within 1.17 times their covalent radii and 0.7 Å of both atoms' shortest: S–Sr 5.2 per nm² at 3.41–3.51 Å", "structure": {"cell_A": [[3.646, 0.0, 0.0], [0.0, 15.828, 0.0], [0.0, 0.0, 61.44]], "symbols": "Sr O O O V O O O Sr O V V O V O O O O O O O O V O V V O Sr O O O V O O Sr O O Sr O O V O O O Sr O V V O V O O O O O O O O V O V V O Sr O O O V O O Sr O O Sr O O V O O O Sr O V V O V O O O O O O O O V O V V O Sr O O O V O O O Sr S S Hf S S Hf S S S S Hf S S Hf S S S S Hf S S Hf S S S S Hf S S Hf S S S S Hf S S Hf S S S S Hf S S Hf S S S S Hf S S Hf S S S S Hf S S Hf S S S S Hf S S Hf S S", "substrate_atoms": 108, "positions_from_the_learned_potential_A": [[2.73, 3.74, 7.47], [2.74, 6.3, 6.74], [2.73, 9.0, 7.19], [2.73, 1.39, 7.44], [2.73, 7.49, 7.87], [0.91, 4.74, 8.47], [2.74, 14.71, 8.41], [0.91, 7.49, 8.47], [0.91, 10.28, 8.59], [2.73, 12.02, 8.56], [2.73, 1.05, 9.06], [2.73, 13.46, 9.43], [0.91, 0.64, 9.46], [0.92, 5.83, 9.72], [2.73, 6.33, 9.65], [2.73, 9.0, 9.95], [2.74, 2.61, 9.67], [0.91, 13.57, 10.0], [2.73, 15.83, 10.92], [0.91, 4.86, 11.06], [0.92, 10.92, 11.0], [0.91, 7.53, 11.33], [2.73, 8.15, 11.37], [2.74, 12.9, 11.43], [0.91, 0.15, 11.43], [0.91, 12.4, 11.63], [0.91, 1.62, 12.2], [2.73, 3.46, 12.34], [2.73, 6.34, 12.44], [0.91, 14.77, 12.59], [2.73, 9.21, 12.61], [0.91, 6.28, 13.0], [0.91, 12.19, 13.31], [0.91, 4.71, 13.65], [2.73, 13.78, 14.2], [0.91, 7.3, 14.25], [2.73, 0.47, 14.29], [0.91, 9.82, 14.35], [2.73, 3.05, 14.89], [2.73, 11.41, 15.23], [2.73, 1.49, 15.55], [0.91, 14.38, 15.93], [2.73, 8.83, 15.96], [0.91, 1.43, 16.11], [0.91, 4.31, 16.21], [2.73, 6.15, 16.35], [2.73, 11.17, 16.91], [2.73, 7.61, 17.11], [0.91, 10.65, 17.12], [0.91, 15.49, 17.16], [2.73, 0.24, 17.17], [2.73, 3.01, 17.58], [2.73, 12.65, 17.58], [0.91, 7.77, 17.67], [2.73, 9.92, 18.53], [0.91, 5.05, 18.62], [0.91, 14.68, 18.62], [0.91, 1.63, 19.03], [2.73, 2.21, 19.04], [2.73, 7.05, 19.09], [0.91, 10.08, 19.09], [0.91, 6.52, 19.29], [0.91, 11.55, 19.85], [2.73, 13.39, 20.0], [2.73, 0.44, 20.09], [0.91, 8.87, 20.24], [2.73, 3.31, 20.27], [0.91, 0.38, 20.65], [0.91, 6.29, 20.97], [0.91, 14.64, 21.31], [2.73, 7.88, 21.85], [0.91, 1.4, 21.91], [2.73, 10.4, 21.95], [0.91, 3.92, 22.01], [2.73, 12.98, 22.55], [2.73, 5.51, 22.89], [2.73, 11.42, 23.2], [0.91, 8.49, 23.59], [2.73, 2.93, 23.61], [0.91, 11.36, 23.76], [0.91, 14.24, 23.86], [2.73, 0.21, 24.01], [2.73, 5.29, 24.57], [2.73, 1.69, 24.76], [0.91, 4.79, 24.78], [0.91, 9.57, 24.81], [2.73, 10.16, 24.84], [2.73, 12.87, 25.14], [2.74, 6.78, 25.2], [0.91, 1.85, 25.28], [2.73, 4.15, 26.23], [0.91, 15.04, 26.54], [0.91, 8.73, 26.26], [0.91, 11.4, 26.5], [2.73, 11.92, 26.49], [2.73, 1.21, 26.72], [0.91, 4.24, 26.79], [0.91, 0.77, 27.1], [0.91, 5.68, 27.68], [2.73, 7.4, 27.61], [2.73, 10.19, 27.64], [0.91, 3.02, 27.84], [2.73, 12.99, 27.75], [0.91, 10.15, 28.19], [0.91, 0.5, 28.74], [0.91, 8.68, 28.97], [0.91, 11.36, 29.27], [0.91, 13.95, 28.91], [0.9, 12.13, 54.69], [0.91, 15.33, 54.7], [2.73, 0.54, 53.16], [2.73, 13.73, 52.29], [0.91, 0.54, 51.33], [0.91, 13.73, 50.47], [2.73, 14.77, 48.94], [2.73, 12.69, 48.93], [0.9, 0.37, 45.88], [0.91, 14.11, 45.88], [2.73, 15.15, 44.35], [2.73, 12.51, 43.48], [0.91, 15.15, 42.51], [0.91, 12.51, 41.65], [2.73, 13.55, 40.12], [2.73, 0.92, 40.1], [0.9, 14.97, 37.06], [0.91, 12.89, 37.06], [2.73, 13.93, 35.52], [2.73, 0.75, 34.64], [0.91, 13.94, 33.71], [0.9, 0.74, 32.82], [2.73, 12.36, 31.41], [2.73, 15.49, 31.29], [0.9, 6.86, 54.69], [0.91, 10.06, 54.7], [2.73, 11.1, 53.16], [2.73, 8.45, 52.29], [0.91, 11.09, 51.33], [0.91, 8.45, 50.47], [2.73, 9.49, 48.94], [2.73, 7.41, 48.93], [0.9, 10.92, 45.88], [0.91, 8.84, 45.88], [2.73, 9.87, 44.35], [2.73, 7.24, 43.48], [0.91, 9.87, 42.51], [0.91, 7.23, 41.65], [2.73, 8.27, 40.12], [2.73, 11.47, 40.1], [0.9, 9.7, 37.06], [0.91, 7.62, 37.06], [2.73, 8.65, 35.52], [2.73, 11.3, 34.72], [0.91, 8.66, 33.69], [0.91, 11.3, 32.9], [2.72, 7.03, 31.24], [2.73, 10.3, 31.39], [0.9, 1.58, 54.69], [0.91, 4.78, 54.7], [2.73, 5.82, 53.16], [2.73, 3.18, 52.29], [0.91, 5.81, 51.33], [0.91, 3.18, 50.47], [2.73, 4.22, 48.94], [2.73, 2.14, 48.93], [0.9, 5.64, 45.88], [0.91, 3.56, 45.88], [2.73, 4.6, 44.35], [2.73, 1.96, 43.48], [0.91, 4.6, 42.51], [0.91, 1.96, 41.65], [2.73, 3.0, 40.12], [2.73, 6.19, 40.1], [0.9, 4.42, 37.06], [0.91, 2.34, 37.06], [2.73, 3.38, 35.52], [2.73, 6.01, 34.63], [0.91, 3.36, 33.68], [0.9, 6.01, 32.79], [2.72, 1.72, 31.23], [2.73, 4.96, 31.27]], "relaxed_positions_A": [[2.73, 3.74, 7.47], [2.74, 6.3, 6.74], [2.73, 9.0, 7.19], [2.73, 1.39, 7.44], [2.73, 7.49, 7.87], [0.91, 4.74, 8.47], [2.74, 14.71, 8.41], [0.91, 7.49, 8.47], [0.91, 10.28, 8.59], [2.73, 12.02, 8.56], [2.73, 1.05, 9.06], [2.73, 13.46, 9.43], [0.91, 0.64, 9.46], [0.92, 5.83, 9.72], [2.73, 6.33, 9.65], [2.73, 9.0, 9.95], [2.74, 2.61, 9.67], [0.91, 13.57, 10.0], [2.73, 15.83, 10.92], [0.91, 4.86, 11.06], [0.92, 10.92, 11.0], [0.91, 7.53, 11.33], [2.73, 8.15, 11.37], [2.74, 12.9, 11.43], [0.91, 0.15, 11.43], [0.91, 12.4, 11.63], [0.91, 1.62, 12.2], [2.73, 3.46, 12.34], [2.73, 6.34, 12.44], [0.91, 14.77, 12.59], [2.73, 9.21, 12.61], [0.91, 6.28, 13.0], [0.91, 12.19, 13.31], [0.91, 4.71, 13.65], [2.73, 13.78, 14.2], [0.91, 7.3, 14.25], [2.73, 0.47, 14.29], [0.91, 9.82, 14.35], [2.73, 3.05, 14.89], [2.73, 11.41, 15.23], [2.73, 1.49, 15.55], [0.91, 14.38, 15.93], [2.73, 8.83, 15.96], [0.91, 1.43, 16.11], [0.91, 4.31, 16.21], [2.73, 6.15, 16.35], [2.73, 11.17, 16.91], [2.73, 7.61, 17.11], [0.91, 10.65, 17.12], [0.91, 15.49, 17.16], [2.73, 0.24, 17.17], [2.73, 3.01, 17.58], [2.73, 12.65, 17.58], [0.91, 7.77, 17.67], [2.73, 9.92, 18.53], [0.91, 5.05, 18.62], [0.91, 14.68, 18.62], [0.91, 1.63, 19.03], [2.73, 2.21, 19.04], [2.73, 7.05, 19.09], [0.91, 10.08, 19.09], [0.91, 6.52, 19.29], [0.91, 11.55, 19.85], [2.73, 13.39, 20.0], [2.73, 0.44, 20.09], [0.91, 8.87, 20.24], [2.73, 3.31, 20.27], [0.91, 0.38, 20.65], [0.91, 6.29, 20.97], [0.91, 14.64, 21.31], [2.73, 7.88, 21.85], [0.91, 1.4, 21.91], [2.73, 10.4, 21.95], [0.91, 3.92, 22.01], [2.73, 12.98, 22.55], [2.73, 5.51, 22.89], [2.73, 11.42, 23.2], [0.91, 8.49, 23.59], [2.73, 2.93, 23.61], [0.91, 11.36, 23.76], [0.91, 14.24, 23.86], [2.73, 0.22, 24.01], [2.73, 5.31, 24.57], [2.73, 1.69, 24.75], [0.91, 4.8, 24.78], [0.91, 9.57, 24.81], [2.73, 10.17, 24.85], [2.73, 12.87, 25.14], [2.73, 6.8, 25.19], [0.91, 1.87, 25.29], [2.73, 4.14, 26.22], [0.91, 15.04, 26.53], [0.91, 8.73, 26.26], [0.91, 11.39, 26.49], [2.73, 11.9, 26.48], [2.73, 1.2, 26.73], [0.91, 4.23, 26.79], [0.91, 0.78, 27.11], [0.91, 5.67, 27.67], [2.73, 7.39, 27.59], [2.73, 10.18, 27.64], [0.91, 3.0, 27.82], [2.73, 12.98, 27.74], [0.91, 10.14, 28.19], [0.91, 0.49, 28.75], [0.91, 8.66, 28.96], [0.91, 11.34, 29.29], [0.91, 13.95, 28.87], [0.9, 12.13, 54.72], [0.91, 15.33, 54.72], [2.73, 0.54, 53.18], [2.73, 13.73, 52.32], [0.91, 0.54, 51.36], [0.91, 13.73, 50.5], [2.73, 14.77, 48.97], [2.73, 12.69, 48.95], [0.9, 0.36, 45.91], [0.91, 14.11, 45.91], [2.73, 15.15, 44.37], [2.73, 12.51, 43.51], [0.91, 15.15, 42.54], [0.91, 12.51, 41.67], [2.73, 13.55, 40.14], [2.73, 0.92, 40.13], [0.9, 14.97, 37.08], [0.91, 12.89, 37.09], [2.73, 13.93, 35.55], [2.73, 0.75, 34.67], [0.91, 13.94, 33.73], [0.91, 0.75, 32.83], [2.73, 12.36, 31.41], [2.73, 15.49, 31.3], [0.9, 6.86, 54.72], [0.91, 10.06, 54.72], [2.73, 11.09, 53.18], [2.73, 8.45, 52.32], [0.91, 11.09, 51.36], [0.91, 8.45, 50.5], [2.73, 9.49, 48.97], [2.73, 7.41, 48.95], [0.9, 10.92, 45.91], [0.91, 8.84, 45.91], [2.73, 9.87, 44.37], [2.73, 7.23, 43.51], [0.91, 9.87, 42.54], [0.91, 7.23, 41.67], [2.73, 8.27, 40.14], [2.73, 11.47, 40.13], [0.9, 9.7, 37.08], [0.91, 7.62, 37.09], [2.73, 8.65, 35.55], [2.73, 11.3, 34.74], [0.91, 8.65, 33.72], [0.91, 11.3, 32.92], [2.73, 7.03, 31.26], [2.73, 10.29, 31.4], [0.9, 1.58, 54.72], [0.91, 4.78, 54.72], [2.73, 5.82, 53.18], [2.73, 3.18, 52.32], [0.91, 5.81, 51.36], [0.91, 3.17, 50.5], [2.73, 4.22, 48.97], [2.73, 2.14, 48.95], [0.9, 5.64, 45.91], [0.91, 3.56, 45.91], [2.73, 4.6, 44.37], [2.73, 1.96, 43.51], [0.91, 4.59, 42.54], [0.91, 1.95, 41.67], [2.73, 3.0, 40.14], [2.73, 6.19, 40.13], [0.9, 4.42, 37.08], [0.91, 2.34, 37.09], [2.73, 3.38, 35.55], [2.73, 6.01, 34.66], [0.91, 3.37, 33.7], [0.91, 6.0, 32.81], [2.73, 1.74, 31.25], [2.73, 4.95, 31.29]], "largest_force_eV_per_A": 0.064}, "notes_on_the_results": {"warnings": ["SrV₂O₆'s bare levels, and so the dipole, are those of its partly filled plane, and may be far from a real surface's. So may the line-up, where the crystals hardly bond."]}, "run_times": ["structure search with the learned potential PET-MAD and D3 (180 atoms): 446 s on 16 vCPUs (AMD EPYC).", "r²SCAN+rVV10 potentials and edges of a bulk crystal in our DFT code, 2 runs (8 to 36 atoms): 7 to 26 s each on 16 vCPUs (Intel Xeon).", "HSE06 band edges of a bulk crystal in our DFT code (36 atoms): 17 s on 60 vCPUs (AMD EPYC).", "HSE06 band edges of a bulk crystal in our DFT code (8 atoms): 13 s on 16 vCPUs (Intel Xeon).", "r²SCAN+rVV10 relaxation of a slab in our DFT code, 3 runs (72 to 180 atoms): 146 to 687 s each on 16 vCPUs (AMD EPYC, Intel Xeon).", "r²SCAN+rVV10 single point of a slab in our DFT code, 3 runs (72 to 180 atoms): 63 to 329 s each on 16 vCPUs (AMD EPYC, Intel Xeon)."]}